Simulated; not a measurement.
{"title": "He dissolved in ScAl, between its sites and at its vacancies", "series": ["He in intermetallic compounds, at vacancies", "He in intermetallic compounds, between the sites", "Light impurities in ScAl, at Al vacancies", "Light impurities in ScAl, at Sc vacancies", "Light impurities in ScAl, between the sites"], "method": "Plane-wave PAW DFT in VASP 6.6.1, in a neutral periodic cell of the ideal crystal, of fixed size, with no spin–orbit coupling. The supercells have no spin, though PBEsol tested the guest's main structures for a moment. The learned potentials PET-MAD-S 1.6 and PET-OMAD-S 1.0 proposed structures and shaped the optimiser's steps, and give none of the values. r²SCAN relaxed them with quicker settings: a coarse 2×2×2 k-mesh, a smearing of 0.2 eV, a cutoff of 400 eV, and softer PAW datasets, some with fewer semicore shells. Those also gave the guest's force constants, by central differences with the host held still. Its final energies are single points at 500 eV, with the recommended or harder datasets, on a 4×4×4 mesh in the coarse mesh's density (Harris's energy), extrapolated from a smearing of 0.1 eV to none. For those each structure was given any symmetry that it had within 0.1 Å, and stretched to those datasets' lattice, which was relaxed at 800 eV. r²SCAN+rVV10, PBEsol and RPBE gave single points at those structures on the coarse mesh, stretched to each one's own lattice (for r²SCAN+rVV10 only to first order, by the pressure), and take r²SCAN's correction for the mesh and its force constants. Each relaxed its own gases and elements.", "search": "Each potential relaxed the guest from starts all over the crystal and within 2.8 Å of each vacancy, and shook the lowest forms. Forms with a neighbour of another element in the vacancy, and the guest at that neighbour's site, were also sought. r²SCAN screened the unlike low ones by single points, and relaxed the likeliest. A lower form can be missed, and the guest meets no other defect or guest. Twenty random cases were searched again, harder and from another seed but with the same potentials. They gave no lower interstitial, and one trap that was 0.04 eV lower. ", "definitions": "A solution energy is that of putting one guest atom in the crystal, in the lowest form found, and is positive where that costs energy. It's static unless it has the zero-point energies, of the guest and the gas alone. At a vacancy the guest may take the empty site or lie beside it, and the removed atom joins its own pure element (face-centred cubic Al; hexagonal close-packed Sc), so those energies are lower in a crystal that is poor in that element, and the sites are not for one equilibrium. A binding energy is that gained when an interstitial guest meets a vacancy that is already there. A solubility is the guests per host atom in equilibrium with 1 bar of each named gas, for an ideal gas and guests that don't meet. Above about −2 it only says how far the guest's activity must fall for the solution to be dilute, and any compound that the guest forms with the host would cap it. Values at a temperature count the guest's own harmonic vibrations and its equivalent places, but not the host's vibrations, expansion, melting or changes of phase, which can be worth a decade or two. A relaxation volume is the defect's swelling of the crystal at a fixed shape: the rise in the cell's pressure times its volume, over the bulk modulus for an even scaling of the perfect crystal. A free crystal's can differ much where the crystal is anisotropic or its atoms shift under pressure, and a small one even in sign. The strain energy is roughly what the even swelling would release, and hasn't been taken off.", "known_errors": "We found no sound measurement for this sort of guest and host, so these values are unchecked. In tests, a still finer mesh moved solution and binding energies by up to 0.07 eV (6%) in eight cases, harder datasets at 600 eV by up to 0.04 eV (1%) in six, and a self-consistent density moved five solution energies by up to 0.03 eV (1%). Seventeen metals' vacancies were within 3% of a second program's. The fine mesh's own correction can be 0.6 eV (20 to 60%), so the other methods, which borrow it, aren't wholly independent. The cell's size wasn't tested. Relaxation volumes come from the coarse mesh, and were up to 12% off for five interstitials, and probably about 20% for copper's vacancy, though one doubtful test gave 50%.", "host": {"name": "ScAl", "structure": "CsCl type", "space_group": "Pm-3m (221)", "r²SCAN lattice constants, Å": [3.372, 3.372, 3.372], "r²SCAN bulk modulus, under a uniform stretch with no relaxation, GPa": 83, "supercell": "108 sites, about 14 Å or more from their images", "formation energy, eV per atom": {"r²SCAN": -0.48, "r²SCAN+rVV10": -0.49, "PBEsol": -0.46, "RPBE": -0.43}, "r²SCAN mean Bader charges, e": {"Sc": 1.28, "Al": -1.28}}, "forms": {"as an interstitial": {"solution energy, eV": {"from He gas": {"static": {"r²SCAN": 2.93, "r²SCAN+rVV10": 2.91, "PBEsol": 2.76, "RPBE": 2.99}, "with zero-point energies": {"r²SCAN": 3.03, "r²SCAN+rVV10": 3.01, "PBEsol": 2.87, "RPBE": 3.09}}}, "agreement": "r²SCAN, r²SCAN+rVV10, PBEsol and RPBE put the static solution energy from He gas from 2.76 to 2.99 eV, a spread of 8% of r²SCAN's value.", "log₁₀ of the solubility in this form": {"under He": {"100 °C": {"r²SCAN": -46.3, "r²SCAN+rVV10": -46.0, "PBEsol": -44.0, "RPBE": -47.1}, "400 °C": {"r²SCAN": -28.4, "r²SCAN+rVV10": -28.2, "PBEsol": -27.1, "RPBE": -28.8}, "800 °C": {"r²SCAN": -20.0, "r²SCAN+rVV10": -19.9, "PBEsol": -19.2, "RPBE": -20.3}}}, "r²SCAN's lowest form": {"form": "The guest lies 1.69 Å from the nearest site, which is one of Sc.", "guest's nearest atoms' distances, Å": {"Sc": [1.84, 1.84]}, "guest's Bader charge, e": -0.18, "guest's Bader volume, Å³": 4.6, "quanta of the guest's vibrations, meV": [49, 49, 104], "relaxation volume, Å³": 9.2, "strain energy of the fixed cell, eV": 0.01, "atoms around the guest (x y z from it, Å)": "Sc 0.00 0.00 1.84; Sc 0.00 0.00 -1.84; Al -1.77 -1.77 0.00; Al 1.77 1.77 0.00; Al -1.77 1.77 0.00; Al 1.77 -1.77 0.00; Sc -3.34 0.00 -1.69; Sc 0.00 -3.34 -1.69"}}, "at the Al vacancy": {"lone vacancy's formation energy, eV": {"r²SCAN": 1.44, "r²SCAN+rVV10": 1.51, "PBEsol": 1.54, "RPBE": 1.26}, "solution energy, with the making of the vacancy, eV": {"from He gas": {"static": {"r²SCAN": 2.95, "r²SCAN+rVV10": 3.0, "PBEsol": 3.02, "RPBE": 2.74}, "with zero-point energies": {"r²SCAN": 3.0, "r²SCAN+rVV10": 3.05, "PBEsol": 3.06, "RPBE": 2.79}}}, "binding energy, eV": {"static": {"r²SCAN": 1.42, "r²SCAN+rVV10": 1.41, "PBEsol": 1.29, "RPBE": 1.51}, "with zero-point energies": {"r²SCAN": 1.48, "r²SCAN+rVV10": 1.47, "PBEsol": 1.34, "RPBE": 1.57}}, "agreement": "r²SCAN, r²SCAN+rVV10, PBEsol and RPBE put the static binding energy from 1.29 to 1.51 eV, a spread of 15% of r²SCAN's value.", "log₁₀ of the vacancies per host atom that would trap half of the guests": {"100 °C": {"r²SCAN": -20.1, "r²SCAN+rVV10": -20.0, "PBEsol": -18.3, "RPBE": -21.3}, "400 °C": {"r²SCAN": -11.4, "r²SCAN+rVV10": -11.3, "PBEsol": -10.4, "RPBE": -12.1}, "800 °C": {"r²SCAN": -7.4, "r²SCAN+rVV10": -7.3, "PBEsol": -6.8, "RPBE": -7.8}}, "in r²SCAN": {"form": "The guest is on a site of Al, 0.0 Å from its centre.", "guest's nearest atoms' distances, Å": {"Sc": [2.87, 2.87, 2.87, 2.87, 2.87, 2.87, 2.87, 2.87], "Al": [3.35, 3.35, 3.35, 3.35, 3.35, 3.35]}, "guest's Bader charge, e": -0.13, "guest's Bader volume, Å³": 7.0, "quanta of the guest's vibrations, meV": [33, 33, 33], "relaxation volume, Å³": 6.0, "strain energy of the fixed cell, eV": 0.0, "atoms around the guest (x y z from it, Å)": "Sc 1.66 -1.66 -1.66; Sc -1.66 1.66 -1.66; Sc 1.66 1.66 1.66; Sc -1.66 -1.66 -1.66; Sc 1.66 -1.66 1.66; Sc -1.66 1.66 1.66; Sc -1.66 -1.66 1.66; Sc 1.66 1.66 -1.66; Al 0.00 -3.35 0.00; Al 0.00 0.00 3.35; Al -3.35 0.00 0.00; Al 0.00 0.00 -3.35; Al 3.35 0.00 0.00; Al 0.00 3.35 0.00"}}, "at the Sc vacancy": {"lone vacancy's formation energy, eV": {"r²SCAN": 1.27, "r²SCAN+rVV10": 1.33, "PBEsol": 1.32, "RPBE": 1.06}, "solution energy, with the making of the vacancy, eV": {"from He gas": {"static": {"r²SCAN": 2.45, "r²SCAN+rVV10": 2.49, "PBEsol": 2.37, "RPBE": 2.29}, "with zero-point energies": {"r²SCAN": 2.53, "r²SCAN+rVV10": 2.56, "PBEsol": 2.44, "RPBE": 2.37}}}, "binding energy, eV": {"static": {"r²SCAN": 1.75, "r²SCAN+rVV10": 1.76, "PBEsol": 1.71, "RPBE": 1.76}, "with zero-point energies": {"r²SCAN": 1.78, "r²SCAN+rVV10": 1.78, "PBEsol": 1.74, "RPBE": 1.79}}, "agreement": "r²SCAN, r²SCAN+rVV10, PBEsol and RPBE put the static binding energy from 1.71 to 1.76 eV, a spread of 3% of r²SCAN's value.", "log₁₀ of the vacancies per host atom that would trap half of the guests": {"100 °C": {"r²SCAN": -23.9, "r²SCAN+rVV10": -24.0, "PBEsol": -23.4, "RPBE": -24.1}, "400 °C": {"r²SCAN": -13.3, "r²SCAN+rVV10": -13.3, "PBEsol": -13.0, "RPBE": -13.4}, "800 °C": {"r²SCAN": -8.4, "r²SCAN+rVV10": -8.4, "PBEsol": -8.2, "RPBE": -8.5}}, "in r²SCAN": {"form": "The guest is on a site of Sc, 0.0 Å from its centre.", "guest's nearest atoms' distances, Å": {"Al": [2.72, 2.72, 2.72, 2.72, 2.72, 2.72, 2.72, 2.72], "Sc": [3.45, 3.45, 3.45, 3.45, 3.45, 3.45]}, "guest's Bader charge, e": -0.11, "guest's Bader volume, Å³": 6.4, "quanta of the guest's vibrations, meV": [49, 49, 49], "relaxation volume, Å³": -5.0, "strain energy of the fixed cell, eV": 0.0, "atoms around the guest (x y z from it, Å)": "Al -1.57 1.57 1.57; Al 1.57 -1.57 1.57; Al -1.57 -1.57 -1.57; Al -1.57 -1.57 1.57; Al 1.57 1.57 -1.57; Al 1.57 1.57 1.57; Al -1.57 1.57 -1.57; Al 1.57 -1.57 -1.57; Sc 0.00 0.00 3.45; Sc -3.45 0.00 0.00; Sc 0.00 -3.45 0.00; Sc 0.00 3.45 0.00; Sc 0.00 0.00 -3.45; Sc 3.45 0.00 0.00"}}}, "run_times": ["a perfect crystal, relaxed in r²SCAN in VASP, 4 runs (1 to 2 atoms): 33 to 265 s each on 32 vCPUs (AMD EPYC, Intel Xeon).", "a perfect crystal, relaxed in PBEsol in VASP, 3 runs (1 to 2 atoms): 27 to 106 s each on 32 vCPUs (AMD EPYC).", "a perfect crystal, relaxed in RPBE in VASP, 3 runs (1 to 2 atoms): 27 to 97 s each on 32 vCPUs (AMD EPYC).", "a perfect crystal, relaxed in r²SCAN+rVV10 in VASP, 3 runs (1 to 2 atoms): 52 to 306 s each on 32 vCPUs (AMD EPYC).", "a reference gas, relaxed in r²SCAN in VASP, with its vibrations (1 atoms): 48 s on 16 vCPUs (AMD EPYC).", "a reference gas, relaxed in PBEsol in VASP, with its vibrations (1 atoms): 33 s on 16 vCPUs (AMD EPYC).", "a reference gas, relaxed in RPBE in VASP, with its vibrations (1 atoms): 43 s on 16 vCPUs (AMD EPYC).", "a reference gas, relaxed in r²SCAN+rVV10 in VASP, with its vibrations (1 atoms): 65 s on 16 vCPUs (AMD EPYC).", "single points in r²SCAN and r²SCAN+rVV10 in VASP, with Bader charges by critic2, and r²SCAN's levels on the fine mesh, 7 runs (107 to 109 atoms): 2,369 to 11,744 s each on 32 vCPUs (AMD EPYC, Intel Xeon).", "a PBEsol single point in VASP, on the coarse mesh, 7 runs (107 to 109 atoms): 797 to 1,404 s each on 16 vCPUs (AMD EPYC, Intel Xeon).", "a RPBE single point in VASP, on the coarse mesh, 7 runs (107 to 109 atoms): 817 to 1,047 s each on 16 vCPUs (AMD EPYC, Intel Xeon).", "a search for forms and paths with the learned potential PET-MAD-S 1.6, which only proposes structures (109 atoms): 273 s on 8 vCPUs (AMD EPYC).", "a search for forms and paths with the learned potential PET-OMAD-S 1.0, which only proposes structures (109 atoms): 281 s on 8 vCPUs (AMD EPYC).", "the choice of the next runs, with any further paths from the learned potential PET-MAD-S 1.6, 3 runs: 2 s each on 4 vCPUs (AMD EPYC).", "a r²SCAN single point in VASP, to screen a proposed structure, 11 runs (107 to 109 atoms): 648 to 3,256 s each on 16 vCPUs (AMD EPYC, Intel Xeon).", "a r²SCAN relaxation in VASP, with the guest's force constants, 5 runs (108 to 109 atoms): 2,189 to 6,142 s each on 32 vCPUs (AMD EPYC, Intel Xeon).", "a r²SCAN search for a saddle in VASP, with the guest's force constants and a descent to its ends (109 atoms): 11,511 s on 32 vCPUs (AMD EPYC).", "PBEsol single points in VASP, with and without spin, 4 runs (108 to 109 atoms): 1,748 to 1,983 s each on 16 vCPUs (AMD EPYC, Intel Xeon).", "a search for single sites' forms with the learned potential PET-MAD-S 1.6, which only proposes structures, 2 runs (107 atoms): 160 to 167 s each on 4 vCPUs (AMD EPYC).", "a search for single sites' forms with the learned potential PET-OMat-S 1.0, which only proposes structures, 2 runs (107 atoms): 100 to 107 s each on 4 vCPUs (AMD EPYC).", "a r²SCAN relaxation in VASP, 2 runs (107 atoms): 1,188 to 1,536 s each on 32 vCPUs (AMD EPYC, Intel Xeon).", "a search for the guest's forms at a vacancy with the learned potential PET-MAD-S 1.6, which only proposes structures, 4 runs (108 atoms): 107 to 196 s each on 8 vCPUs (AMD EPYC, Intel Xeon).", "a search for the guest's forms at a vacancy with the learned potential PET-OMAD-S 1.0, which only proposes structures, 2 runs (108 atoms): 67 to 84 s each on 8 vCPUs (Intel Xeon)."]}